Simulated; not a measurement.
{"material": "Pnma GeS(100) on C2/m Al₂O₃(100)", "family": "junctions of semiconductors and insulators", "design": {"substrate": "Al2O3 C2/m", "film": "GeS", "fit": 1}, "method": "One abrupt interface between two stoichiometric slabs in vacuum, at 0 K, with the film strained to the substrate. Indices are on the axes of each space group's standard setting. Each crystal was relaxed beforehand in r²SCAN+rVV10 in VASP. The learned potential PET-MAD ranked its faces and endings, and with D3 chose the arrangement, and but for magnetic metals and some other magnets set the film's thinning and inner displacements and each slab's far face, which DFT holds as they are. r²SCAN+rVV10 in our DFT code (PAW, 480 eV, dipole correction) relaxed up to 6 Å on each side of the interface, and the same atoms of each slab alone, for up to three pairs of endings. The values are those of the pair with the highest work of separation less the cost of its two cuts, which is the potential's less what the bare slabs gain in DFT. Band edges are those of the unstrained bulk crystals in HSE06, plus any spin–orbit shift from r²SCAN in VASP, lined up by the atoms' potentials in each slab's middle, and followed to the interface along any field there.", "check_against_measurements": {"summary": "The valence offsets were compared with published measurements on 103 pairs, whatever face was measured, and the conduction offsets on 40, many of them derived from measured gaps. They were 0.91 and 0.93 eV off (root mean square). Half of the valence offsets were within 0.38 eV, but 19 missed by over 1 eV, and the worst by 3.9 eV. Sorted afterwards, those with a face that is said to be made neutral by a partly filled plane, or with a warning of a field, did no better than predicting no change, and those with a gap of over 6 eV were about 1.2 eV off. The work and the dipole are unchecked. About a fifth of the library was added after this comparison: most of its magnets, ordered alloys and semimetals, every crystal of over 24 atoms, and those with Pr, Nd or a noble gas.", "properties": {"valence offset": {"bar": "missed, with a mean error in a change of 0.92 eV, against a bar of 0.35 and 1.76 for predicting no change", "least_change_taken_as_resolved": "0.95 eV"}, "conduction offset": {"bar": "missed, with a mean error in a change of 0.70 eV, against a bar of 0.35 and 1.42 for predicting no change", "least_change_taken_as_resolved": "0.95 eV"}}}, "known_limit": "Our DFT code often warns that a k-mesh, which is shifted off Γ, lacks the crystal's symmetry. For 107 bulk crystals with that warning, the HSE06 gaps were within 0.1 eV of VASP's. Its effect on the slabs is untested.", "warnings": ["Nothing tests how far the two crystals would react in time, or whether this interface could be grown. Other faces, endings or oxygen contents can give very different values."], "substrate": {"formula": "Al2O3", "space_group": "C2/m", "lattice_lengths_A": [11.754, 2.903, 5.61], "face": "(100)", "cells_in_the_ending": 1, "outer_planes_before_relaxing": "AlO₂, Al at 0.9 Å, O₂ at 2.0 Å", "on_the_relaxed_bare_face": "each element's outermost atom lies at a depth of 0.0 Å for O and 0.3 Å for Al", "hse06_gap_eV": 6.64, "r2scan_rvv10_gap_without_spin_orbit_coupling_eV": 5.57, "spin_orbit_coupling_included": false, "bare_ionisation_energy_eV": 7.94, "bare_electron_affinity_eV": 1.3}, "film": {"formula": "GeS", "space_group": "Pnma", "lattice_lengths_A": [10.519, 3.602, 4.409], "face": "(100)", "cells_in_the_ending": 1, "outer_planes_before_relaxing": "GeS, GeS at 2.5 Å", "on_the_relaxed_bare_face": "each element's outermost atom lies at a depth of 0.0 Å for Ge and 0.3 Å for S", "note": "The lattice lengths are the unstrained crystal's, and the bare levels the strained film's.", "hse06_gap_eV": 1.69, "r2scan_rvv10_gap_without_spin_orbit_coupling_eV": 1.3, "spin_orbit_coupling_included": true, "bare_ionisation_energy_eV": 5.22, "bare_electron_affinity_eV": 3.53}, "fit": "4 cells of GeS(100) on 4 of Al₂O₃(100), with [01-1] along [010], in 65.1 Å² and 240 atoms; the film is strained by +4.0% and −1.4% in the plane and −0.3% along its normal", "values": {"valence_offset_eV": 2.64, "conduction_offset_eV": -2.31, "work_of_separation_J_per_m2": 0.41, "shortest_distance_across_A": 3.0, "interface_dipole_eV": -0.09, "alignment": "straddling (type I), with the lower conduction edge in GeS and the higher valence edge in GeS"}, "standard_errors": {}, "definitions": {"valence_offset_eV": "The film's valence edge less the substrate's.", "conduction_offset_eV": "The film's conduction edge less the substrate's.", "work_of_separation_J_per_m2": "The energy to part the interface into two relaxed slabs, with the film still strained.", "shortest_distance_across_A": "The shortest distance between an atom of the substrate and one of the film.", "interface_dipole_eV": "How far joining raises the film's levels against the substrate's, from where a common vacuum level puts them."}, "search": ["the learned potential PET-MAD, with D3's dispersion, relaxed 32 placings, and has a work of separation of 0.38 J/m² for this one", "Al₂O₃ ends, before relaxing and in one cell of its face, in AlO₂, Al at 0.9 Å, O₂ at 2.0 Å", "GeS ends, before relaxing and in one cell of its face, in GeS, GeS at 2.5 Å"], "other_endings": [], "bonding": "shortest distance across 3.00 Å (Ge–Al, the film's atom first); contacts within 1.17 times their covalent radii and 0.7 Å of both atoms' shortest: none", "structure": {"cell_A": [[-5.806, 0.0, 0.0], [-2.903, -11.219, 0.0], [0.0, 0.0, 61.44]], "symbols": "O O Al Al O O Al Al O O O O Al Al O O Al Al O O O O Al Al O O Al Al O O O O Al Al O O Al Al O O O O Al Al O O Al Al O O O O Al Al O O Al Al O O O O Al Al O O Al Al O O O O Al Al O O Al Al O O O O Al Al O O Al Al O O O O Al Al O O Al Al O O O O Al Al O O Al Al O O O O Al Al O O Al Al O O O O Al Al O O Al Al O O O O Al Al O O Al Al O O O O Al Al O O Al Al O O O O Al Al O O Al Al O O Ge S S Ge Ge S S Ge Ge S S Ge Ge S S Ge Ge S S Ge Ge S S Ge Ge S S Ge Ge S S Ge Ge S S Ge Ge S S Ge Ge S S Ge Ge S S Ge Ge S S Ge Ge S S Ge Ge S S Ge Ge S S Ge Ge S S Ge Ge S S Ge Ge S S Ge Ge S S Ge", "substrate_atoms": 160, "positions_from_the_learned_potential_A": [[-4.35, -4.47, 6.92], [-4.35, -1.3, 6.95], [-5.81, -0.08, 7.18], [-4.35, -2.89, 7.76], [-5.81, -2.91, 8.78], [-5.8, -0.05, 9.0], [-4.35, -0.09, 9.97], [-5.8, -2.81, 10.66], [-4.35, -1.64, 10.75], [-4.35, -4.16, 10.85], [-5.81, -2.97, 12.6], [-2.9, -5.5, 12.73], [-4.35, -4.33, 12.77], [-5.81, -1.45, 13.54], [-4.35, -1.5, 14.52], [-4.35, -4.2, 14.63], [-5.81, -4.25, 15.61], [-4.35, -1.37, 16.38], [-5.81, -0.2, 16.42], [-2.9, -2.73, 16.55], [-4.35, -1.55, 18.3], [-4.35, -4.08, 18.43], [-5.81, -2.9, 18.47], [-4.35, -0.02, 19.24], [-5.81, -0.07, 20.22], [-5.81, -2.78, 20.33], [-4.35, -2.83, 21.31], [-5.81, -5.56, 22.08], [-4.35, -4.38, 22.12], [-4.35, -1.3, 22.25], [-5.8, -0.12, 24.01], [-2.91, -2.64, 24.12], [-4.36, -1.47, 24.19], [-5.81, -4.19, 24.89], [-4.37, -4.23, 25.87], [-4.36, -1.37, 26.07], [-2.9, -1.39, 27.07], [-4.37, -4.21, 27.7], [-2.92, -2.98, 27.89], [-2.92, -5.44, 27.94], [-1.45, -4.47, 6.92], [-1.45, -1.3, 6.95], [-2.9, -0.08, 7.18], [-1.45, -2.89, 7.76], [-2.9, -2.91, 8.78], [-2.9, -0.05, 9.0], [-1.45, -0.09, 9.97], [-2.9, -2.81, 10.66], [-1.45, -1.64, 10.75], [-1.45, -4.16, 10.85], [-2.9, -2.97, 12.6], [-5.81, -5.5, 12.73], [-1.45, -4.33, 12.77], [-2.9, -1.45, 13.54], [-1.45, -1.5, 14.52], [-1.45, -4.2, 14.63], [-2.9, -4.25, 15.61], [-1.45, -1.37, 16.38], [-2.9, -0.2, 16.42], [-5.81, -2.73, 16.55], [-1.45, -1.55, 18.3], [-1.45, -4.08, 18.43], [-2.9, -2.9, 18.47], [-1.45, -0.02, 19.24], [-2.9, -0.07, 20.22], [-2.9, -2.78, 20.33], [-1.45, -2.83, 21.31], [-2.9, -5.56, 22.08], [-1.45, -4.38, 22.12], [-1.45, -1.3, 22.25], [-2.9, -0.12, 24.01], [-5.81, -2.64, 24.12], [-1.45, -1.47, 24.18], [-2.92, -4.19, 24.89], [-1.46, -4.23, 25.86], [-1.45, -1.37, 26.07], [-5.81, -1.38, 27.08], [-1.48, -4.2, 27.68], [-5.83, -2.97, 27.9], [-5.83, -5.42, 27.94], [-4.35, -10.08, 6.92], [-4.35, -6.91, 6.95], [-5.81, -5.69, 7.18], [-4.35, -8.5, 7.76], [-5.81, -8.52, 8.78], [-5.8, -5.66, 9.0], [-4.35, -5.7, 9.97], [-5.8, -8.42, 10.66], [-4.35, -7.25, 10.75], [-4.35, -9.77, 10.85], [-5.81, -8.58, 12.6], [-2.9, -11.11, 12.73], [-4.35, -9.94, 12.77], [-5.81, -7.06, 13.54], [-4.35, -7.11, 14.52], [-4.35, -9.81, 14.63], [-5.81, -9.86, 15.61], [-4.35, -6.98, 16.38], [-5.81, -5.81, 16.42], [-2.9, -8.34, 16.55], [-4.35, -7.16, 18.3], [-4.35, -9.69, 18.43], [-5.81, -8.51, 18.47], [-4.35, -5.63, 19.24], [-5.81, -5.68, 20.22], [-5.81, -8.39, 20.33], [-4.35, -8.44, 21.31], [-5.81, -11.17, 22.08], [-4.35, -9.99, 22.12], [-4.35, -6.91, 22.25], [-5.81, -5.73, 24.01], [-2.9, -8.25, 24.12], [-4.35, -7.08, 24.19], [-5.79, -9.8, 24.9], [-4.34, -9.84, 25.88], [-4.35, -6.98, 26.08], [-2.9, -7.0, 27.07], [-4.32, -9.82, 27.7], [-2.87, -8.58, 27.9], [-2.87, -11.04, 27.92], [-7.26, -10.08, 6.92], [-7.26, -6.91, 6.95], [-2.9, -5.69, 7.18], [-7.26, -8.5, 7.76], [-2.9, -8.52, 8.78], [-2.9, -5.66, 9.0], [-7.26, -5.7, 9.97], [-2.9, -8.42, 10.66], [-7.26, -7.25, 10.75], [-7.26, -9.77, 10.85], [-2.9, -8.58, 12.6], [-5.81, -11.11, 12.73], [-7.26, -9.94, 12.77], [-2.9, -7.06, 13.54], [-7.26, -7.11, 14.52], [-7.26, -9.81, 14.63], [-2.9, -9.86, 15.61], [-7.26, -6.98, 16.38], [-2.9, -5.81, 16.42], [-5.81, -8.34, 16.55], [-7.26, -7.16, 18.3], [-7.26, -9.69, 18.43], [-2.9, -8.51, 18.47], [-7.26, -5.63, 19.24], [-2.9, -5.68, 20.22], [-2.9, -8.39, 20.33], [-7.26, -8.44, 21.31], [-2.9, -11.17, 22.08], [-7.26, -9.99, 22.12], [-7.26, -6.91, 22.25], [-2.91, -5.73, 24.01], [-5.8, -8.25, 24.12], [-7.25, -7.08, 24.19], [-2.89, -9.8, 24.9], [-7.24, -9.84, 25.87], [-7.25, -6.98, 26.08], [-5.8, -7.0, 27.09], [-7.23, -9.81, 27.69], [-5.78, -8.59, 27.91], [-5.79, -11.04, 27.93], [-2.62, -3.86, 54.52], [-4.98, -4.28, 54.19], [-2.09, -4.27, 52.2], [-1.91, -6.65, 51.88], [-3.54, -3.14, 49.16], [-3.36, -5.53, 48.87], [-6.26, -5.53, 46.82], [-2.82, -5.94, 46.52], [-2.69, -3.83, 43.92], [-5.06, -4.24, 43.62], [-2.16, -4.24, 41.58], [-1.97, -6.63, 41.28], [-3.54, -3.14, 38.68], [-3.36, -5.53, 38.38], [-6.26, -5.53, 36.33], [-2.82, -5.94, 36.03], [-2.56, -3.85, 33.32], [-4.93, -4.27, 33.07], [-1.96, -4.29, 30.95], [-1.88, -6.69, 30.64], [-0.45, -1.05, 54.52], [-2.8, -1.47, 54.19], [-5.72, -1.46, 52.2], [-5.54, -3.85, 51.88], [-1.37, -0.33, 49.16], [-1.18, -2.72, 48.87], [-4.09, -2.73, 46.82], [-6.45, -3.14, 46.52], [-0.52, -1.02, 43.92], [-2.88, -1.44, 43.62], [-5.78, -1.44, 41.58], [-5.6, -3.83, 41.28], [-1.37, -0.33, 38.68], [-1.18, -2.72, 38.38], [-4.09, -2.73, 36.33], [-6.45, -3.14, 36.03], [-0.49, -1.01, 33.34], [-2.84, -1.47, 33.07], [-5.75, -1.46, 31.04], [-5.41, -3.82, 30.76], [-6.98, -9.47, 54.52], [-3.53, -9.89, 54.19], [-6.45, -9.88, 52.2], [-3.36, -1.04, 51.88], [-7.9, -8.75, 49.16], [-7.71, -11.14, 48.87], [-4.81, -11.14, 46.82], [-4.27, -0.33, 46.52], [-7.05, -9.44, 43.92], [-3.61, -9.85, 43.62], [-6.51, -9.85, 41.58], [-3.42, -1.02, 41.28], [-7.9, -8.75, 38.68], [-7.71, -11.14, 38.38], [-4.81, -11.14, 36.33], [-4.27, -0.33, 36.03], [-7.1, -9.43, 33.32], [-3.67, -9.84, 32.99], [-6.59, -9.87, 30.99], [-3.39, -1.05, 30.73], [-4.8, -6.66, 54.52], [-7.16, -7.08, 54.19], [-4.27, -7.07, 52.2], [-4.09, -9.46, 51.88], [-5.72, -5.94, 49.16], [-5.54, -8.33, 48.87], [-2.63, -8.33, 46.82], [-4.99, -8.75, 46.52], [-4.87, -6.63, 43.92], [-7.23, -7.05, 43.62], [-4.33, -7.05, 41.58], [-4.15, -9.44, 41.28], [-5.72, -5.94, 38.68], [-5.54, -8.33, 38.38], [-2.63, -8.33, 36.33], [-4.99, -8.75, 36.03], [-4.81, -6.68, 33.31], [-7.2, -7.05, 33.01], [-4.3, -7.04, 30.97], [-4.24, -9.42, 30.7]], "relaxed_positions_A": [[-4.35, -4.47, 6.92], [-4.35, -1.3, 6.95], [-5.81, -0.08, 7.18], [-4.35, -2.89, 7.76], [-5.81, -2.91, 8.78], [-5.8, -0.05, 9.0], [-4.35, -0.09, 9.97], [-5.8, -2.81, 10.66], [-4.35, -1.64, 10.75], [-4.35, -4.16, 10.85], [-5.81, -2.97, 12.6], [-2.9, -5.5, 12.73], [-4.35, -4.33, 12.77], [-5.81, -1.45, 13.54], [-4.35, -1.5, 14.52], [-4.35, -4.2, 14.63], [-5.81, -4.25, 15.61], [-4.35, -1.37, 16.38], [-5.81, -0.2, 16.42], [-2.9, -2.73, 16.55], [-4.35, -1.55, 18.3], [-4.35, -4.08, 18.43], [-5.81, -2.9, 18.47], [-4.35, -0.02, 19.24], [-5.81, -0.07, 20.22], [-5.81, -2.78, 20.33], [-4.35, -2.83, 21.31], [-5.81, -5.56, 22.08], [-4.35, -4.38, 22.12], [-4.35, -1.3, 22.25], [-5.8, -0.12, 24.01], [-2.91, -2.64, 24.12], [-4.36, -1.47, 24.19], [-5.82, -4.2, 24.91], [-4.37, -4.23, 25.88], [-4.36, -1.37, 26.07], [-2.91, -1.39, 27.08], [-4.38, -4.21, 27.71], [-2.93, -2.98, 27.89], [-2.92, -5.44, 27.94], [-1.45, -4.47, 6.92], [-1.45, -1.3, 6.95], [-2.9, -0.08, 7.18], [-1.45, -2.89, 7.76], [-2.9, -2.91, 8.78], [-2.9, -0.05, 9.0], [-1.45, -0.09, 9.97], [-2.9, -2.81, 10.66], [-1.45, -1.64, 10.75], [-1.45, -4.16, 10.85], [-2.9, -2.97, 12.6], [-5.81, -5.5, 12.73], [-1.45, -4.33, 12.77], [-2.9, -1.45, 13.54], [-1.45, -1.5, 14.52], [-1.45, -4.2, 14.63], [-2.9, -4.25, 15.61], [-1.45, -1.37, 16.38], [-2.9, -0.2, 16.42], [-5.81, -2.73, 16.55], [-1.45, -1.55, 18.3], [-1.45, -4.08, 18.43], [-2.9, -2.9, 18.47], [-1.45, -0.02, 19.24], [-2.9, -0.07, 20.22], [-2.9, -2.78, 20.33], [-1.45, -2.83, 21.31], [-2.9, -5.56, 22.08], [-1.45, -4.38, 22.12], [-1.45, -1.3, 22.25], [-2.9, -0.12, 24.01], [-5.81, -2.64, 24.12], [-1.45, -1.47, 24.19], [-2.92, -4.19, 24.91], [-1.47, -4.23, 25.88], [-1.45, -1.37, 26.08], [-5.81, -1.38, 27.08], [-1.48, -4.2, 27.7], [-5.83, -2.97, 27.91], [-5.83, -5.42, 27.94], [-4.35, -10.08, 6.92], [-4.35, -6.91, 6.95], [-5.81, -5.69, 7.18], [-4.35, -8.5, 7.76], [-5.81, -8.52, 8.78], [-5.8, -5.66, 9.0], [-4.35, -5.7, 9.97], [-5.8, -8.42, 10.66], [-4.35, -7.25, 10.75], [-4.35, -9.77, 10.85], [-5.81, -8.58, 12.6], [-2.9, -11.11, 12.73], [-4.35, -9.94, 12.77], [-5.81, -7.06, 13.54], [-4.35, -7.11, 14.52], [-4.35, -9.81, 14.63], [-5.81, -9.86, 15.61], [-4.35, -6.98, 16.38], [-5.81, -5.81, 16.42], [-2.9, -8.34, 16.55], [-4.35, -7.16, 18.3], [-4.35, -9.69, 18.43], [-5.81, -8.51, 18.47], [-4.35, -5.63, 19.24], [-5.81, -5.68, 20.22], [-5.81, -8.39, 20.33], [-4.35, -8.44, 21.31], [-5.81, -11.17, 22.08], [-4.35, -9.99, 22.12], [-4.35, -6.91, 22.25], [-5.81, -5.73, 24.01], [-2.9, -8.25, 24.13], [-4.35, -7.08, 24.2], [-5.79, -9.8, 24.91], [-4.34, -9.84, 25.89], [-4.36, -6.98, 26.08], [-2.9, -7.0, 27.08], [-4.33, -9.82, 27.72], [-2.88, -8.58, 27.9], [-2.87, -11.04, 27.92], [-7.26, -10.08, 6.92], [-7.26, -6.91, 6.95], [-2.9, -5.69, 7.18], [-7.26, -8.5, 7.76], [-2.9, -8.52, 8.78], [-2.9, -5.66, 9.0], [-7.26, -5.7, 9.97], [-2.9, -8.42, 10.66], [-7.26, -7.25, 10.75], [-7.26, -9.77, 10.85], [-2.9, -8.58, 12.6], [-5.81, -11.11, 12.73], [-7.26, -9.94, 12.77], [-2.9, -7.06, 13.54], [-7.26, -7.11, 14.52], [-7.26, -9.81, 14.63], [-2.9, -9.86, 15.61], [-7.26, -6.98, 16.38], [-2.9, -5.81, 16.42], [-5.81, -8.34, 16.55], [-7.26, -7.16, 18.3], [-7.26, -9.69, 18.43], [-2.9, -8.51, 18.47], [-7.26, -5.63, 19.24], [-2.9, -5.68, 20.22], [-2.9, -8.39, 20.33], [-7.26, -8.44, 21.31], [-2.9, -11.17, 22.08], [-7.26, -9.99, 22.12], [-7.26, -6.91, 22.25], [-2.91, -5.73, 24.01], [-5.8, -8.25, 24.13], [-7.25, -7.08, 24.2], [-2.89, -9.8, 24.91], [-7.24, -9.84, 25.88], [-7.25, -6.98, 26.08], [-5.81, -7.0, 27.1], [-7.24, -9.81, 27.7], [-5.79, -8.59, 27.92], [-5.79, -11.04, 27.93], [-2.55, -3.93, 54.46], [-4.91, -4.35, 54.13], [-2.02, -4.34, 52.13], [-1.84, -6.72, 51.81], [-3.47, -3.21, 49.1], [-3.29, -5.6, 48.8], [-6.19, -5.6, 46.76], [-2.74, -6.01, 46.46], [-2.62, -3.9, 43.86], [-4.98, -4.31, 43.56], [-2.08, -4.31, 41.52], [-1.9, -6.7, 41.21], [-3.47, -3.21, 38.62], [-3.29, -5.6, 38.32], [-6.19, -5.6, 36.27], [-2.74, -6.01, 35.97], [-2.55, -3.86, 33.29], [-4.91, -4.28, 33.07], [-1.94, -4.29, 30.92], [-1.88, -6.69, 30.64], [-0.37, -1.12, 54.46], [-2.73, -1.54, 54.13], [-5.65, -1.53, 52.13], [-5.47, -3.92, 51.81], [-1.29, -0.4, 49.1], [-1.11, -2.79, 48.8], [-4.01, -2.79, 46.76], [-6.37, -3.21, 46.46], [-0.44, -1.09, 43.86], [-2.81, -1.51, 43.56], [-5.71, -1.51, 41.52], [-5.53, -3.9, 41.21], [-1.29, -0.4, 38.62], [-1.11, -2.79, 38.32], [-4.01, -2.79, 36.27], [-6.37, -3.21, 35.97], [-0.49, -1.01, 33.33], [-2.82, -1.48, 33.06], [-5.73, -1.47, 31.02], [-5.39, -3.82, 30.75], [-6.9, -9.54, 54.46], [-3.46, -9.96, 54.13], [-6.37, -9.95, 52.13], [-3.29, -1.11, 51.81], [-7.82, -8.82, 49.1], [-7.64, -11.21, 48.8], [-4.74, -11.21, 46.76], [-4.19, -0.4, 46.46], [-6.98, -9.51, 43.86], [-3.53, -9.92, 43.56], [-6.44, -9.92, 41.52], [-3.35, -1.09, 41.21], [-7.82, -8.82, 38.62], [-7.64, -11.21, 38.32], [-4.74, -11.21, 36.27], [-4.19, -0.4, 35.97], [-7.11, -9.43, 33.31], [-3.67, -9.85, 32.98], [-6.6, -9.86, 30.98], [-3.38, -1.04, 30.72], [-4.73, -6.73, 54.46], [-7.08, -7.15, 54.13], [-4.19, -7.14, 52.13], [-4.02, -9.53, 51.81], [-5.65, -6.01, 49.1], [-5.46, -8.4, 48.8], [-2.56, -8.4, 46.76], [-4.92, -8.82, 46.46], [-4.8, -6.7, 43.86], [-7.16, -7.12, 43.56], [-4.26, -7.12, 41.52], [-4.08, -9.51, 41.21], [-5.65, -6.01, 38.62], [-5.46, -8.4, 38.32], [-2.56, -8.4, 36.27], [-4.92, -8.82, 35.97], [-4.8, -6.68, 33.29], [-7.19, -7.04, 33.01], [-4.3, -7.04, 30.94], [-4.26, -9.41, 30.68]], "largest_force_eV_per_A": 0.049}, "run_times": ["structure search with the learned potential PET-MAD and D3 (240 atoms): 587 s on 16 vCPUs (AMD EPYC).", "r²SCAN+rVV10 potentials and edges of a bulk crystal in our DFT code, 2 runs (8 to 10 atoms): 5 to 6 s each on 16 vCPUs (Intel Xeon).", "HSE06 band edges of a bulk crystal in our DFT code, 2 runs (8 to 10 atoms): 6 to 27 s each on 16 vCPUs (AMD EPYC, Intel Xeon).", "r²SCAN+rVV10 relaxation of a slab in our DFT code, 3 runs (80 to 240 atoms): 113 to 2,511 s each on 16 vCPUs (AMD EPYC, Intel Xeon).", "r²SCAN+rVV10 single point of a slab in our DFT code, 3 runs (80 to 240 atoms): 31 to 202 s each on 16 vCPUs (AMD EPYC)."]}